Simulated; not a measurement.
{"material": "R-3m Sr₃V₂O₈(0001) on F-43m AlAs(110)", "family": "junctions of semiconductors and insulators", "design": {"substrate": "AlAs", "film": "Sr3V2O8", "fit": 1}, "method": "One abrupt interface between two stoichiometric slabs in vacuum, at 0 K, with the film strained to the substrate. Indices are on the axes of each space group's standard setting. Each crystal was relaxed beforehand in r²SCAN+rVV10 in VASP. The learned potential PET-MAD ranked its faces and endings, and with D3 chose the arrangement, and but for magnetic metals and some other magnets set the film's thinning and inner displacements and each slab's far face, which DFT holds as they are. r²SCAN+rVV10 in our DFT code (PAW, 480 eV, dipole correction) relaxed up to 6 Å on each side of the interface, and the same atoms of each slab alone, for up to three pairs of endings. The values are those of the pair with the highest work of separation less the cost of its two cuts, which is the potential's less what the bare slabs gain in DFT. Band edges are those of the unstrained bulk crystals in HSE06, plus any spin–orbit shift from r²SCAN in VASP, lined up by the atoms' potentials in each slab's middle, and followed to the interface along any field there.", "check_against_measurements": {"summary": "The valence offsets were compared with published measurements on 103 pairs, whatever face was measured, and the conduction offsets on 40, many of them derived from measured gaps. They were 0.91 and 0.93 eV off (root mean square). Half of the valence offsets were within 0.38 eV, but 19 missed by over 1 eV, and the worst by 3.9 eV. Sorted afterwards, those with a face that is said to be made neutral by a partly filled plane, or with a warning of a field, did no better than predicting no change, and those with a gap of over 6 eV were about 1.2 eV off. The work and the dipole are unchecked. About a fifth of the library was added after this comparison: most of its magnets, ordered alloys and semimetals, every crystal of over 24 atoms, and those with Pr, Nd or a noble gas.", "properties": {"valence offset": {"bar": "missed, with a mean error in a change of 0.92 eV, against a bar of 0.35 and 1.76 for predicting no change", "least_change_taken_as_resolved": "0.95 eV"}, "conduction offset": {"bar": "missed, with a mean error in a change of 0.70 eV, against a bar of 0.35 and 1.42 for predicting no change", "least_change_taken_as_resolved": "0.95 eV"}}}, "known_limit": "Our DFT code often warns that a k-mesh, which is shifted off Γ, lacks the crystal's symmetry. For 107 bulk crystals with that warning, the HSE06 gaps were within 0.1 eV of VASP's. Its effect on the slabs is untested.", "warnings": ["Nothing tests how far the two crystals would react in time, or whether this interface could be grown. Other faces, endings or oxygen contents can give very different values."], "caution": "Some of these results are doubtful; see the notes after them.", "substrate": {"formula": "AlAs", "space_group": "F-43m", "lattice_lengths_A": [5.667, 5.667, 5.667], "face": "(110)", "cells_in_the_ending": 1, "outer_planes_before_relaxing": "AlAs, AlAs at 2.0 Å", "on_the_relaxed_bare_face": "each element's outermost atom lies at a depth of 0.0 Å for As and 0.7 Å for Al", "hse06_gap_eV": 1.98, "r2scan_rvv10_gap_without_spin_orbit_coupling_eV": 1.76, "spin_orbit_coupling_included": true, "bare_ionisation_energy_eV": 5.74, "bare_electron_affinity_eV": 3.76}, "film": {"formula": "Sr3V2O8", "space_group": "R-3m", "lattice_lengths_A": [5.579, 5.579, 20.135], "face": "(0001)", "cells_in_the_ending": 1, "outer_planes_before_relaxing": "Sr, O₃ at 0.6 Å, V at 1.2 Å, SrO at 2.5 Å", "on_the_relaxed_bare_face": "each element's outermost atom lies at a depth of 0.0 Å for Sr, 0.2 Å for O and 1.0 Å for V", "note": "The lattice lengths are the unstrained crystal's, and the bare levels the strained film's.", "hse06_gap_eV": 5.23, "r2scan_rvv10_gap_without_spin_orbit_coupling_eV": 4.06, "spin_orbit_coupling_included": true, "bare_ionisation_energy_eV": 5.46, "bare_electron_affinity_eV": 0.23}, "fit": "4 cells of Sr₃V₂O₈(0001) on 5 of AlAs(110), with [1-210] along [001], in 113.6 Å² and 246 atoms; the film is strained by +3.7% and +1.6% in the plane and −1.3% along its normal", "values": {"valence_offset_eV": -2.66, "conduction_offset_eV": 0.59, "work_of_separation_J_per_m2": 0.72, "shortest_distance_across_A": 1.8, "interface_dipole_eV": -2.94, "alignment": "straddling (type I), with the lower conduction edge in AlAs and the higher valence edge in AlAs"}, "standard_errors": {}, "definitions": {"valence_offset_eV": "The film's valence edge less the substrate's.", "conduction_offset_eV": "The film's conduction edge less the substrate's.", "work_of_separation_J_per_m2": "The energy to part the interface into two relaxed slabs, with the film still strained.", "shortest_distance_across_A": "The shortest distance between an atom of the substrate and one of the film.", "interface_dipole_eV": "How far joining raises the film's levels against the substrate's, from where a common vacuum level puts them."}, "search": ["the learned potential PET-MAD, with D3's dispersion, relaxed 32 placings, and has a work of separation of 0.74 J/m² for this one", "AlAs ends, before relaxing and in one cell of its face, in AlAs, AlAs at 2.0 Å", "Sr₃V₂O₈ ends, before relaxing and in one cell of its face, in Sr, O₃ at 0.6 Å, V at 1.2 Å, SrO at 2.5 Å"], "other_endings": [], "bonding": "shortest distance across 1.80 Å (O–Al, the film's atom first); contacts within 1.17 times their covalent radii and 0.7 Å of both atoms' shortest: O–Al 1.8 per nm² at 1.80–1.82 Å, Sr–As 4.4 per nm² at 3.10–3.55 Å, Sr–Al 0.9 per nm² at 3.54 Å", "structure": {"cell_A": [[0.0, 5.667, 0.0], [-20.037, 0.0, 0.0], [0.0, 0.0, 50.4]], "symbols": "Al As Al As Al As Al As Al As Al As Al As Al As Al As Al As Al As Al As Al As Al As Al As Al As Al As Al As Al As Al As Al As Al As Al As Al As Al As Al As Al As Al As Al As Al As Al As Al As Al As Al As Al As Al As Al As Al As Al As Al As Al As Al As Al As Al As Al As Sr O O O V O Sr O V O O O Sr Sr O O O V O Sr O V O O O Sr Sr O O O V O Sr O V O O O Sr Sr O O O V O Sr O V O O O Sr Sr O O O V O Sr O V O O O Sr Sr O O O V O Sr O V O O O Sr Sr O O O V O Sr O V O O O Sr Sr O O O V O Sr O V O O O Sr Sr O O O V O Sr O V O O O Sr Sr O O O V O Sr O V O O O Sr Sr O O O V O Sr O V O O O Sr Sr O O O V O Sr O V O O O Sr", "substrate_atoms": 90, "positions_from_the_learned_potential_A": [[-16.03, 5.24, 7.3], [-14.03, 4.08, 6.62], [-14.02, 2.85, 8.74], [-16.03, 1.43, 8.85], [-16.03, 5.65, 10.86], [-14.02, 4.22, 10.82], [-14.03, 2.83, 12.84], [-16.03, 1.42, 12.84], [-16.03, 0.0, 14.84], [-14.03, 4.25, 14.84], [-14.03, 2.83, 16.85], [-16.03, 1.42, 16.85], [-16.06, 0.02, 18.83], [-14.04, 4.25, 18.86], [-14.06, 2.87, 20.91], [-16.09, 1.5, 20.81], [-16.08, 5.24, 22.24], [-14.08, 4.1, 23.06], [-12.03, 5.24, 7.3], [-10.02, 4.08, 6.62], [-10.02, 2.85, 8.74], [-12.02, 1.43, 8.85], [-12.02, 5.65, 10.86], [-10.02, 4.22, 10.82], [-10.02, 2.83, 12.84], [-12.02, 1.42, 12.84], [-12.02, 0.0, 14.84], [-10.02, 4.25, 14.84], [-10.02, 2.83, 16.85], [-12.02, 1.42, 16.85], [-12.03, 5.65, 18.82], [-10.02, 4.24, 18.85], [-10.01, 2.81, 20.85], [-12.05, 1.45, 20.81], [-12.1, 5.29, 22.36], [-10.03, 4.18, 22.87], [-8.02, 5.24, 7.3], [-6.01, 4.08, 6.62], [-6.01, 2.85, 8.74], [-8.02, 1.43, 8.85], [-8.01, 5.65, 10.86], [-6.01, 4.22, 10.82], [-6.01, 2.83, 12.84], [-8.01, 1.42, 12.84], [-8.01, 0.0, 14.84], [-6.01, 4.25, 14.84], [-6.01, 2.83, 16.85], [-8.01, 1.42, 16.85], [-7.98, 5.65, 18.83], [-5.99, 4.22, 18.87], [-5.9, 2.84, 20.94], [-7.96, 1.45, 20.82], [-7.93, 5.24, 22.33], [-5.97, 4.07, 23.06], [-4.01, 5.24, 7.3], [-2.01, 4.08, 6.62], [-2.0, 2.85, 8.74], [-4.01, 1.43, 8.85], [-4.01, 5.65, 10.86], [-2.0, 4.22, 10.82], [-2.0, 2.83, 12.84], [-4.01, 1.42, 12.84], [-4.01, 0.0, 14.84], [-2.0, 4.25, 14.84], [-2.0, 2.83, 16.85], [-4.01, 1.42, 16.85], [-4.0, 5.67, 18.86], [-2.01, 4.24, 18.83], [-1.99, 2.79, 20.83], [-3.97, 1.33, 20.91], [-3.82, 5.39, 22.84], [-1.9, 3.94, 22.9], [-0.0, 5.24, 7.3], [-18.04, 4.08, 6.62], [-18.03, 2.85, 8.74], [-0.0, 1.43, 8.85], [-20.04, 5.65, 10.86], [-18.03, 4.22, 10.82], [-18.03, 2.83, 12.84], [0.0, 1.42, 12.84], [0.0, 0.0, 14.84], [-18.03, 4.25, 14.84], [-18.03, 2.83, 16.85], [-20.04, 1.42, 16.85], [-20.03, 5.65, 18.85], [-18.03, 4.23, 18.86], [-18.14, 2.92, 20.97], [-20.04, 1.4, 20.84], [-0.17, 5.64, 22.84], [-18.09, 4.26, 23.02], [-8.34, 0.59, 43.78], [-6.27, 5.01, 43.12], [-5.6, 2.33, 43.59], [-3.27, 0.23, 43.32], [-6.68, 3.39, 42.79], [-3.55, 3.08, 41.53], [-5.03, 0.8, 41.42], [-6.59, 2.99, 41.14], [-3.41, 3.34, 39.87], [-4.28, 2.01, 39.21], [-4.11, 4.83, 39.41], [-6.77, 0.41, 39.38], [-6.77, 3.31, 38.74], [-5.1, 0.5, 37.39], [-7.61, 1.89, 36.77], [-7.64, 4.76, 36.77], [-5.07, 3.29, 36.76], [-3.43, 3.33, 36.2], [-5.12, 0.48, 35.0], [-6.77, 3.32, 34.75], [-3.41, 3.33, 34.51], [-5.1, 0.48, 33.31], [-5.93, 4.76, 32.74], [-5.89, 1.89, 32.74], [-8.47, 3.35, 32.75], [-3.44, 3.31, 32.12], [-6.77, 3.34, 30.77], [-4.4, 2.1, 29.97], [-4.02, 4.99, 30.1], [-6.66, 0.53, 30.05], [-5.04, 0.58, 29.48], [-6.91, 3.78, 28.48], [-8.63, 0.3, 28.14], [-4.92, 0.44, 27.79], [-6.9, 3.47, 26.83], [-7.78, 2.05, 26.42], [-7.63, 4.82, 26.07], [-5.29, 3.21, 26.3], [-5.79, 0.8, 25.54], [-3.33, 3.42, 43.78], [-1.26, 2.18, 43.12], [-0.6, 5.16, 43.59], [-18.3, 3.06, 43.32], [-1.67, 0.55, 42.79], [-18.58, 0.25, 41.53], [-0.02, 3.64, 41.42], [-1.58, 0.15, 41.14], [-18.44, 0.5, 39.87], [-19.31, 4.85, 39.21], [-19.14, 2.0, 39.41], [-1.76, 3.24, 39.38], [-1.77, 0.48, 38.74], [-0.09, 3.34, 37.39], [-2.6, 4.73, 36.77], [-2.64, 1.93, 36.77], [-0.06, 0.46, 36.76], [-18.46, 0.5, 36.2], [-0.11, 3.31, 35.0], [-1.76, 0.49, 34.75], [-18.44, 0.5, 34.51], [-0.09, 3.32, 33.31], [-0.92, 1.92, 32.74], [-0.88, 4.73, 32.74], [-3.46, 0.51, 32.75], [-18.46, 0.48, 32.12], [-1.76, 0.5, 30.77], [-19.69, 4.9, 29.85], [-19.22, 2.08, 30.32], [-1.77, 3.07, 29.98], [-0.12, 3.26, 29.51], [-1.89, 4.98, 26.37], [-3.49, 3.54, 27.94], [-19.99, 2.81, 27.9], [-2.06, 0.64, 25.36], [-3.58, 0.58, 24.39], [-2.15, 1.99, 26.29], [-0.56, 0.83, 24.38], [-20.02, 3.28, 25.53], [-18.36, 0.59, 43.78], [-16.28, 5.01, 43.12], [-15.62, 2.33, 43.59], [-13.29, 0.23, 43.32], [-16.7, 3.39, 42.79], [-13.57, 3.08, 41.53], [-15.05, 0.8, 41.42], [-16.61, 2.99, 41.14], [-13.43, 3.34, 39.87], [-14.3, 2.01, 39.21], [-14.13, 4.83, 39.41], [-16.79, 0.41, 39.38], [-16.79, 3.31, 38.74], [-15.11, 0.5, 37.39], [-17.63, 1.89, 36.77], [-17.66, 4.76, 36.77], [-15.08, 3.29, 36.76], [-13.45, 3.33, 36.2], [-15.14, 0.48, 35.0], [-16.79, 3.32, 34.75], [-13.43, 3.33, 34.51], [-15.11, 0.48, 33.31], [-15.95, 4.76, 32.74], [-15.91, 1.89, 32.74], [-18.49, 3.35, 32.75], [-13.45, 3.31, 32.12], [-16.78, 3.34, 30.77], [-14.38, 1.73, 30.25], [-14.45, 4.58, 30.02], [-16.85, 0.3, 30.23], [-15.22, 0.38, 29.63], [-17.01, 3.03, 28.45], [-18.3, 0.78, 28.22], [-15.38, 0.62, 27.96], [-16.97, 3.35, 26.79], [-17.64, 1.97, 26.03], [-17.93, 4.72, 26.41], [-15.37, 3.62, 26.28], [-15.5, 0.4, 25.62], [-13.35, 3.42, 43.78], [-11.27, 2.18, 43.12], [-10.61, 5.16, 43.59], [-8.28, 3.06, 43.32], [-11.69, 0.55, 42.79], [-8.56, 0.25, 41.53], [-10.04, 3.64, 41.42], [-11.6, 0.15, 41.14], [-8.42, 0.5, 39.87], [-9.29, 4.85, 39.21], [-9.12, 2.0, 39.41], [-11.78, 3.24, 39.38], [-11.78, 0.48, 38.74], [-10.1, 3.34, 37.39], [-12.62, 4.73, 36.77], [-12.65, 1.93, 36.77], [-10.07, 0.46, 36.76], [-8.44, 0.5, 36.2], [-10.13, 3.31, 35.0], [-11.78, 0.49, 34.75], [-8.42, 0.5, 34.51], [-10.1, 3.32, 33.31], [-10.94, 1.92, 32.74], [-10.9, 4.73, 32.74], [-13.48, 0.51, 32.75], [-8.44, 0.48, 32.12], [-11.77, 0.5, 30.77], [-9.38, 4.76, 30.32], [-9.31, 1.92, 30.13], [-11.79, 3.31, 30.1], [-10.12, 3.37, 29.66], [-12.1, 0.71, 28.38], [-13.61, 2.88, 28.05], [-9.9, 3.62, 28.02], [-12.0, 0.25, 26.74], [-12.25, 4.24, 26.49], [-13.19, 1.18, 25.94], [-10.42, 0.66, 26.21], [-10.13, 3.08, 25.77]], "relaxed_positions_A": [[-16.03, 5.24, 7.3], [-14.03, 4.08, 6.62], [-14.02, 2.85, 8.74], [-16.03, 1.43, 8.85], [-16.03, 5.65, 10.86], [-14.02, 4.22, 10.82], [-14.03, 2.83, 12.84], [-16.03, 1.42, 12.84], [-16.03, 0.0, 14.84], [-14.03, 4.25, 14.84], [-14.03, 2.83, 16.85], [-16.03, 1.42, 16.85], [-16.06, 0.01, 18.83], [-14.04, 4.25, 18.86], [-14.06, 2.87, 20.9], [-16.09, 1.5, 20.82], [-16.09, 5.23, 22.23], [-14.08, 4.11, 23.05], [-12.03, 5.24, 7.3], [-10.02, 4.08, 6.62], [-10.02, 2.85, 8.74], [-12.02, 1.43, 8.85], [-12.02, 5.65, 10.86], [-10.02, 4.22, 10.82], [-10.02, 2.83, 12.84], [-12.02, 1.42, 12.84], [-12.02, 0.0, 14.84], [-10.02, 4.25, 14.84], [-10.02, 2.83, 16.85], [-12.02, 1.42, 16.85], [-12.03, 5.65, 18.82], [-10.01, 4.25, 18.85], [-10.0, 2.81, 20.85], [-12.05, 1.46, 20.81], [-12.1, 5.31, 22.37], [-10.03, 4.19, 22.87], [-8.02, 5.24, 7.3], [-6.01, 4.08, 6.62], [-6.01, 2.85, 8.74], [-8.02, 1.43, 8.85], [-8.01, 5.65, 10.86], [-6.01, 4.22, 10.82], [-6.01, 2.83, 12.84], [-8.01, 1.42, 12.84], [-8.01, 0.0, 14.84], [-6.01, 4.25, 14.84], [-6.01, 2.83, 16.85], [-8.01, 1.42, 16.85], [-7.98, 5.65, 18.83], [-5.99, 4.22, 18.87], [-5.9, 2.85, 20.93], [-7.96, 1.46, 20.83], [-7.93, 5.25, 22.34], [-5.97, 4.08, 23.06], [-4.01, 5.24, 7.3], [-2.01, 4.08, 6.62], [-2.0, 2.85, 8.74], [-4.01, 1.43, 8.85], [-4.01, 5.65, 10.86], [-2.0, 4.22, 10.82], [-2.0, 2.83, 12.84], [-4.01, 1.42, 12.84], [-4.01, 0.0, 14.84], [-2.0, 4.25, 14.84], [-2.0, 2.83, 16.85], [-4.01, 1.42, 16.85], [-4.0, 5.67, 18.87], [-2.01, 4.24, 18.84], [-1.99, 2.8, 20.84], [-3.97, 1.33, 20.93], [-3.82, 5.39, 22.84], [-1.91, 3.93, 22.92], [-0.0, 5.24, 7.3], [-18.04, 4.08, 6.62], [-18.03, 2.85, 8.74], [-0.0, 1.43, 8.85], [-20.04, 5.65, 10.86], [-18.03, 4.22, 10.82], [-18.03, 2.83, 12.84], [0.0, 1.42, 12.84], [0.0, 0.0, 14.84], [-18.03, 4.25, 14.84], [-18.03, 2.83, 16.85], [-20.04, 1.42, 16.85], [-20.03, 5.66, 18.85], [-18.04, 4.23, 18.86], [-18.14, 2.91, 20.96], [-20.04, 1.39, 20.86], [-0.16, 5.63, 22.85], [-18.09, 4.25, 23.04], [-8.33, 0.58, 43.79], [-6.26, 5.01, 43.13], [-5.6, 2.32, 43.59], [-3.27, 0.22, 43.33], [-6.67, 3.38, 42.8], [-3.54, 3.08, 41.54], [-5.03, 0.8, 41.42], [-6.58, 2.98, 41.14], [-3.4, 3.33, 39.87], [-4.27, 2.01, 39.22], [-4.1, 4.83, 39.41], [-6.76, 0.41, 39.39], [-6.77, 3.31, 38.74], [-5.09, 0.5, 37.4], [-7.6, 1.89, 36.77], [-7.64, 4.75, 36.78], [-5.06, 3.29, 36.77], [-3.43, 3.32, 36.21], [-5.11, 0.47, 35.0], [-6.76, 3.32, 34.76], [-3.4, 3.33, 34.51], [-5.09, 0.48, 33.31], [-5.92, 4.75, 32.75], [-5.88, 1.89, 32.74], [-8.46, 3.34, 32.75], [-3.43, 3.31, 32.12], [-6.76, 3.33, 30.78], [-4.42, 2.11, 30.0], [-4.0, 5.0, 30.11], [-6.66, 0.52, 30.08], [-5.04, 0.58, 29.5], [-6.88, 3.8, 28.5], [-8.64, 0.31, 28.16], [-4.92, 0.47, 27.81], [-6.89, 3.48, 26.84], [-7.77, 2.05, 26.46], [-7.64, 4.82, 26.09], [-5.29, 3.23, 26.3], [-5.8, 0.8, 25.55], [-3.32, 3.41, 43.79], [-1.25, 2.18, 43.13], [-0.59, 5.16, 43.59], [-18.29, 3.06, 43.33], [-1.67, 0.55, 42.8], [-18.57, 0.24, 41.54], [-0.02, 3.63, 41.42], [-1.57, 0.15, 41.14], [-18.43, 0.5, 39.87], [-19.3, 4.84, 39.22], [-19.13, 1.99, 39.41], [-1.75, 3.24, 39.39], [-1.76, 0.47, 38.74], [-0.08, 3.33, 37.4], [-2.59, 4.72, 36.77], [-2.63, 1.92, 36.78], [-0.05, 0.45, 36.77], [-18.45, 0.49, 36.21], [-0.1, 3.31, 35.0], [-1.75, 0.49, 34.76], [-18.43, 0.49, 34.51], [-0.08, 3.31, 33.31], [-0.91, 1.92, 32.75], [-0.87, 4.72, 32.74], [-3.46, 0.51, 32.75], [-18.45, 0.47, 32.12], [-1.75, 0.5, 30.78], [-19.7, 4.9, 29.87], [-19.2, 2.09, 30.34], [-1.76, 3.03, 30.01], [-0.12, 3.25, 29.53], [-1.9, 4.92, 26.35], [-3.5, 3.51, 27.94], [-20.0, 2.81, 27.92], [-2.07, 0.6, 25.36], [-3.59, 0.57, 24.41], [-2.16, 1.93, 26.34], [-0.58, 0.83, 24.4], [-20.02, 3.22, 25.52], [-18.35, 0.58, 43.79], [-16.28, 5.01, 43.13], [-15.62, 2.32, 43.59], [-13.28, 0.22, 43.33], [-16.69, 3.38, 42.8], [-13.56, 3.08, 41.54], [-15.04, 0.8, 41.42], [-16.6, 2.98, 41.14], [-13.42, 3.33, 39.87], [-14.29, 2.01, 39.22], [-14.12, 4.83, 39.41], [-16.78, 0.41, 39.39], [-16.78, 3.31, 38.74], [-15.11, 0.5, 37.4], [-17.62, 1.89, 36.77], [-17.66, 4.75, 36.78], [-15.08, 3.29, 36.77], [-13.44, 3.32, 36.21], [-15.13, 0.47, 35.0], [-16.78, 3.32, 34.76], [-13.42, 3.33, 34.51], [-15.11, 0.48, 33.31], [-15.94, 4.75, 32.75], [-15.9, 1.89, 32.74], [-18.48, 3.34, 32.75], [-13.45, 3.31, 32.12], [-16.78, 3.33, 30.78], [-14.38, 1.73, 30.26], [-14.45, 4.57, 30.04], [-16.84, 0.3, 30.25], [-15.22, 0.38, 29.64], [-17.01, 3.04, 28.47], [-18.29, 0.77, 28.24], [-15.39, 0.62, 27.97], [-16.97, 3.36, 26.8], [-17.64, 1.97, 26.05], [-17.94, 4.73, 26.43], [-15.37, 3.64, 26.31], [-15.52, 0.42, 25.61], [-13.34, 3.41, 43.79], [-11.27, 2.18, 43.13], [-10.61, 5.16, 43.59], [-8.28, 3.06, 43.33], [-11.68, 0.55, 42.8], [-8.55, 0.24, 41.54], [-10.03, 3.63, 41.42], [-11.59, 0.15, 41.14], [-8.41, 0.5, 39.87], [-9.28, 4.84, 39.22], [-9.11, 1.99, 39.41], [-11.77, 3.24, 39.39], [-11.78, 0.47, 38.74], [-10.1, 3.33, 37.4], [-12.61, 4.72, 36.77], [-12.65, 1.92, 36.78], [-10.07, 0.45, 36.77], [-8.44, 0.49, 36.21], [-10.12, 3.31, 35.0], [-11.77, 0.49, 34.76], [-8.41, 0.49, 34.51], [-10.1, 3.31, 33.31], [-10.93, 1.92, 32.75], [-10.89, 4.72, 32.74], [-13.47, 0.51, 32.75], [-8.44, 0.47, 32.12], [-11.77, 0.5, 30.78], [-9.38, 4.76, 30.33], [-9.31, 1.92, 30.16], [-11.79, 3.3, 30.12], [-10.12, 3.36, 29.68], [-12.09, 0.7, 28.4], [-13.61, 2.88, 28.05], [-9.9, 3.6, 28.03], [-11.99, 0.24, 26.75], [-12.23, 4.24, 26.5], [-13.19, 1.18, 25.96], [-10.41, 0.67, 26.23], [-10.11, 3.07, 25.76]], "largest_force_eV_per_A": 0.06}, "notes_on_the_results": {"warnings": ["The joined cell has rearranged, moving an atom of O in Sr₃V₂O₈ by 2.5 Å, and another search could end elsewhere."]}, "run_times": ["structure search with the learned potential PET-MAD and D3 (246 atoms): 890 s on 16 vCPUs (AMD EPYC).", "r²SCAN+rVV10 potentials and edges of a bulk crystal in our DFT code, 2 runs (2 to 13 atoms): 4 to 11 s each on 16 vCPUs (AMD EPYC).", "HSE06 band edges of a bulk crystal in our DFT code, 2 runs (2 to 13 atoms): 6 to 22 s each on 16 vCPUs (AMD EPYC).", "r²SCAN+rVV10 relaxation of a slab in our DFT code, 3 runs (90 to 246 atoms): 59 to 1,095 s each on 16 vCPUs (AMD EPYC).", "r²SCAN+rVV10 single point of a slab in our DFT code, 3 runs (90 to 246 atoms): 92 to 354 s each on 16 vCPUs (AMD EPYC, Intel Xeon)."]}